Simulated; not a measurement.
{"formula": "LuAc2SbO7", "space_group": "Imma", "property": "Bader charges", "method": {"name": "r²SCAN, with Bader's analysis of the density", "program": "our DFT code", "known_error": "In our tests on over 100 crystals, our DFT code's and VASP's mean charges of an element differed by 0.01 e in the median, and by about 0.3 e at most, in perchlorates, where our DFT code's match a calculation with all the electrons."}, "notes": ["Sites are numbered by element in the order of the structure's list, and are given only where an element's atoms differ by 0.05 e or more.", "A Bader charge is not an oxidation state: in a salt it's usually smaller, and in an alloy it also counts how the atoms share the space.", "Our own script averages the atoms' charges, and gives any maximum of the density on a bond between two like atoms of a non-metal or metalloid to those atoms.", "The values leave out spin–orbit coupling.", "The remaining notes are on the crystal's structure and ground state.", "The gap in r²SCAN is typically 20 to 30% too narrow, by our tests.", "With spin–orbit coupling a gap in r²SCAN is usually too narrow, so it needn't be nearer the real one than the gap without."], "structure": {"cell": {"a": 7.771, "b": 7.819, "c": 11.013}, "sites": [["Lu", "4c", 0.25, 0.25, 0.25], ["Ac", "4a", 0, 0, 0], ["Ac", "4d", 0.25, 0.25, 0.75], ["Sb", "4b", 0, 0, 0.5], ["O", "4e", 0, 0.25, 0.1542], ["O", "4e", 0, 0.25, 0.5605], ["O", "4e", 0, 0.25, 0.8723], ["O", "16j", 0.1868, 0.0338, 0.378]], "relaxed_in": "r²SCAN", "starting_structure": "a guess, made by putting other elements into another crystal's structure, and relaxing or resizing it with learned potentials"}, "values": {"mean_charges_e": {"Lu": 2.23, "Ac": 2.28, "Sb": 3.02, "O": -1.4}, "charges_of_unlike_sites_e": {"O1": -1.46, "O2": -1.35, "O3": -1.46, "O4": -1.38}, "mean_basin_volumes_Å3": {"Lu": 12.2, "Ac": 21.2, "Sb": 9.4, "O": 14.8}}, "ground_state": {"method": "r²SCAN", "program": "our DFT code", "energy_above_hull_meV_per_atom": 0, "magnetic_order": "none"}, "run_times": {"this_property": ["Our DFT code, r²SCAN single point with Bader charges (22 atoms, 5×5×5 k-mesh): 91 s on 4 vCPUs (Intel Xeon)."]}}